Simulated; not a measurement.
{"series": "Rh clusters on α-cristobalite SiO₂(101) with 4.9 Cl per nm²", "what_changes": "the number of atoms", "about": "These values are gathered from the members' own records, and the series may have further members that aren't given here. A pair of members is compared in the methods that have both. The methods disagree on it if two put it in opposite orders, each by more than any stated margin, and it's otherwise too close to tell if one is within that margin. Signs are counted likewise. A percentage is null where the mean size is within the margin. Agreement between methods doesn't show that they're right.", "quantities": [{"quantity": "binding of the last atom, against a lone adatom, in eV", "methods_and_checks": ["Slab DFT in our DFT code, on the lowest flat and heaped clusters that a search with learned potentials and DFT found. Each semilocal method relaxed those, and any hybrid's or VASP's values are single points. A positive binding is a gain. One that breaks or much stretches a bond of the slab counts as reacted, and is used only where no other was found, or where most clusters react. A cluster is heaped if an atom sits on top of others, or stands over 1.2 Å above one and clearly further from the slab, so an upright one counts. Any other is called flat, and can be tilted, puckered or even three-dimensional. Either may be a saddle. This method missed our own marks against measurements. In r²SCAN+rVV10, dimers' binding on metals had a median error of 47% (0.09 eV; always guessing the measured median gives 34%), too strong in 6 of 14, with the right sign in 10 of 11 changes over 0.1 eV. Lone atoms' binding, nearly all on metals, had a median error of 26% (0.53 eV; always guessing the measured median gives 15%), too strong in 21 of 26, with the right sign in 48 of 62 changes over 0.1 eV. Whether the flat cluster of six is the lower gave the observed wetting in 50 of 59 pairs, and wrongly said 'wets' in 9 and 'does not wet' in 0, while guessing that metals alone are wetted gets 50. No nitride, silica or passivated face was among these. The search can miss a form's lowest cluster, and the slab, its mesh or a sheet's cell can be too small. A search of twice the effort from another seed, on 25 random pairs whose surface mostly stays intact, ended over 0.1 eV lower for 8 of 129 structures and as much higher for 1 (by at most 1.2 eV, or 11% of that one's binding against free atoms). It found 6 forms that the first hadn't, and missed 3. With a denser mesh (and a metal one layer thicker) or a wider sheet, the binding per atom of 12 clusters of four against free atoms moved by at most 0.09 eV (2%). Heaped less flat moved by at most 0.11 eV (10% of its mean size), but for one case whose new search missed the lowest heap, by 2.0 eV."], "members": [{"member": "2 atoms", "note": "A reacted structure lies 2.3 eV lower in r²SCAN+rVV10. Its own record lists doubts.", "r²SCAN+rVV10": 0.95, "PBEsol": 0.77, "rev-vdW-DF2": 1.11, "HSE06+D3(BJ)": 0.64}, {"member": "3 atoms", "note": "A reacted structure lies 3.3 eV lower in r²SCAN+rVV10. Its own record lists doubts.", "r²SCAN+rVV10": 1.61, "PBEsol": 1.39, "rev-vdW-DF2": 1.88}, {"member": "4 atoms", "note": "A reacted structure lies 2.7 eV lower in r²SCAN+rVV10. Its own record lists doubts.", "r²SCAN+rVV10": 2.95, "PBEsol": 3.35, "rev-vdW-DF2": 3.25}, {"member": "5 atoms", "note": "Its flat form's atoms differ in height by 1.1 Å, so that form isn't a level layer. A reacted structure lies 1.1 eV lower in r²SCAN+rVV10. Its own record lists doubts.", "r²SCAN+rVV10": 2.44, "PBEsol": 2.52, "rev-vdW-DF2": 2.6}, {"member": "6 atoms", "note": "A reacted structure lies 3.4 eV lower in r²SCAN+rVV10. Its own record lists doubts.", "r²SCAN+rVV10": 2.27, "PBEsol": 2.49, "rev-vdW-DF2": 2.45}], "agreement": {"margin": 0.05, "all methods": {"on_each_member's_sign": {"agree": 5, "disagree": 0}, "on_each_pair's_order": {"agree": 9, "disagree": 0, "too_close_to_tell": 1}}, "PBEsol against r²SCAN+rVV10": {"on_each_member's_sign": {"agree": 5, "disagree": 0}, "on_each_pair's_order": {"agree": 9, "disagree": 0, "too_close_to_tell": 1}, "mean_difference": 0.06, "mean_absolute_difference_as_percent_of_the_mean_size": 10.8, "mean_absolute_difference_in_changes_between_members_as_percent_of_their_mean_size": 34.0}, "rev-vdW-DF2 against r²SCAN+rVV10": {"on_each_member's_sign": {"agree": 5, "disagree": 0}, "on_each_pair's_order": {"agree": 10, "disagree": 0}, "mean_difference": 0.214, "mean_absolute_difference_as_percent_of_the_mean_size": 10.5, "mean_absolute_difference_in_changes_between_members_as_percent_of_their_mean_size": 8.1}}}, {"quantity": "energy per atom over the bulk metal, in eV", "methods_and_checks": ["Slab DFT in our DFT code, on the lowest flat and heaped clusters that a search with learned potentials and DFT found. Each semilocal method relaxed those, and any hybrid's or VASP's values are single points. A positive binding is a gain. One that breaks or much stretches a bond of the slab counts as reacted, and is used only where no other was found, or where most clusters react. A cluster is heaped if an atom sits on top of others, or stands over 1.2 Å above one and clearly further from the slab, so an upright one counts. Any other is called flat, and can be tilted, puckered or even three-dimensional. Either may be a saddle. This method missed our own marks against measurements. In r²SCAN+rVV10, dimers' binding on metals had a median error of 47% (0.09 eV; always guessing the measured median gives 34%), too strong in 6 of 14, with the right sign in 10 of 11 changes over 0.1 eV. Lone atoms' binding, nearly all on metals, had a median error of 26% (0.53 eV; always guessing the measured median gives 15%), too strong in 21 of 26, with the right sign in 48 of 62 changes over 0.1 eV. Whether the flat cluster of six is the lower gave the observed wetting in 50 of 59 pairs, and wrongly said 'wets' in 9 and 'does not wet' in 0, while guessing that metals alone are wetted gets 50. No nitride, silica or passivated face was among these. The search can miss a form's lowest cluster, and the slab, its mesh or a sheet's cell can be too small. A search of twice the effort from another seed, on 25 random pairs whose surface mostly stays intact, ended over 0.1 eV lower for 8 of 129 structures and as much higher for 1 (by at most 1.2 eV, or 11% of that one's binding against free atoms). It found 6 forms that the first hadn't, and missed 3. With a denser mesh (and a metal one layer thicker) or a wider sheet, the binding per atom of 12 clusters of four against free atoms moved by at most 0.09 eV (2%). Heaped less flat moved by at most 0.11 eV (10% of its mean size), but for one case whose new search missed the lowest heap, by 2.0 eV."], "members": [{"member": "2 atoms", "note": "A reacted structure lies 2.3 eV lower in r²SCAN+rVV10. Its own record lists doubts.", "r²SCAN+rVV10": 3.87, "PBEsol": 4.03, "rev-vdW-DF2": 3.9}, {"member": "3 atoms", "note": "A reacted structure lies 3.3 eV lower in r²SCAN+rVV10. Its own record lists doubts.", "r²SCAN+rVV10": 3.49, "PBEsol": 3.7, "rev-vdW-DF2": 3.46}, {"member": "4 atoms", "note": "A reacted structure lies 2.7 eV lower in r²SCAN+rVV10. Its own record lists doubts.", "r²SCAN+rVV10": 2.96, "PBEsol": 3.04, "rev-vdW-DF2": 2.89}, {"member": "5 atoms", "note": "Its flat form's atoms differ in height by 1.1 Å, so that form isn't a level layer. A reacted structure lies 1.1 eV lower in r²SCAN+rVV10. Its own record lists doubts.", "r²SCAN+rVV10": 2.75, "PBEsol": 2.81, "rev-vdW-DF2": 2.69}, {"member": "6 atoms", "note": "A reacted structure lies 3.4 eV lower in r²SCAN+rVV10. Its own record lists doubts.", "r²SCAN+rVV10": 2.64, "PBEsol": 2.66, "rev-vdW-DF2": 2.57}], "agreement": {"margin": 0.04, "all methods": {"on_each_member's_sign": {"agree": 5, "disagree": 0}, "on_each_pair's_order": {"agree": 10, "disagree": 0}}, "PBEsol against r²SCAN+rVV10": {"on_each_member's_sign": {"agree": 5, "disagree": 0}, "on_each_pair's_order": {"agree": 10, "disagree": 0}, "mean_difference": 0.106, "mean_absolute_difference_as_percent_of_the_mean_size": 3.4, "mean_absolute_difference_in_changes_between_members_as_percent_of_their_mean_size": 15.0}, "rev-vdW-DF2 against r²SCAN+rVV10": {"on_each_member's_sign": {"agree": 5, "disagree": 0}, "on_each_pair's_order": {"agree": 10, "disagree": 0}, "mean_difference": -0.04, "mean_absolute_difference_as_percent_of_the_mean_size": 1.7, "mean_absolute_difference_in_changes_between_members_as_percent_of_their_mean_size": 7.5}}}, {"quantity": "heaped less flat, for the whole cluster (positive if flat is lower), in eV", "methods_and_checks": ["Slab DFT in our DFT code, on the lowest flat and heaped clusters that a search with learned potentials and DFT found. Each semilocal method relaxed those, and any hybrid's or VASP's values are single points. A positive binding is a gain. One that breaks or much stretches a bond of the slab counts as reacted, and is used only where no other was found, or where most clusters react. A cluster is heaped if an atom sits on top of others, or stands over 1.2 Å above one and clearly further from the slab, so an upright one counts. Any other is called flat, and can be tilted, puckered or even three-dimensional. Either may be a saddle. This method missed our own marks against measurements. In r²SCAN+rVV10, dimers' binding on metals had a median error of 47% (0.09 eV; always guessing the measured median gives 34%), too strong in 6 of 14, with the right sign in 10 of 11 changes over 0.1 eV. Lone atoms' binding, nearly all on metals, had a median error of 26% (0.53 eV; always guessing the measured median gives 15%), too strong in 21 of 26, with the right sign in 48 of 62 changes over 0.1 eV. Whether the flat cluster of six is the lower gave the observed wetting in 50 of 59 pairs, and wrongly said 'wets' in 9 and 'does not wet' in 0, while guessing that metals alone are wetted gets 50. No nitride, silica or passivated face was among these. The search can miss a form's lowest cluster, and the slab, its mesh or a sheet's cell can be too small. A search of twice the effort from another seed, on 25 random pairs whose surface mostly stays intact, ended over 0.1 eV lower for 8 of 129 structures and as much higher for 1 (by at most 1.2 eV, or 11% of that one's binding against free atoms). It found 6 forms that the first hadn't, and missed 3. With a denser mesh (and a metal one layer thicker) or a wider sheet, the binding per atom of 12 clusters of four against free atoms moved by at most 0.09 eV (2%). Heaped less flat moved by at most 0.11 eV (10% of its mean size), but for one case whose new search missed the lowest heap, by 2.0 eV."], "members": [{"member": "3 atoms", "note": "A reacted structure lies 3.3 eV lower in r²SCAN+rVV10. Its own record lists doubts.", "r²SCAN+rVV10": -0.02, "rev-vdW-DF2": -0.05}, {"member": "5 atoms", "note": "Its flat form's atoms differ in height by 1.1 Å, so that form isn't a level layer. A reacted structure lies 1.1 eV lower in r²SCAN+rVV10. Its own record lists doubts.", "r²SCAN+rVV10": -1.86}]}]}